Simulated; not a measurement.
{"property": "nucleation of a metal on a surface: a small cluster, flat against heaped", "metal": "Pd", "atoms": 2, "substrate": "TiN(111), with a full layer of NH in the places of the next N", "series": ["Pd clusters on TiN(111), with a full layer of NH in the places of the next N, by the number of atoms", "Clusters of 2 atoms on TiN(111), with a full layer of NH in the places of the next N, by the metal", "Clusters of 2 Pd atoms, by the substrate"], "slab": "The slab was cut from the bulk crystal, with 7 atomic layers, of which 4 are Ti. The lowest 3 are held at the bulk's places. A held layer of O covers its back. Its cell has 120 atoms. The full, ordered layer is an idealised ending.", "method": "Plane-wave PAW DFT, with a dipole correction, a 3×3 k-mesh and 0.15 eV of Gaussian smearing, from which the energies are extrapolated to none. r²SCAN+rVV10 (cutoff 570 eV) chose the structures. RPBE (510 eV) and PBEsol (510 eV) relaxed those again wherever they give a value, with no wider search. All are on r²SCAN+rVV10's lattice. In the DFT code each final energy had a search for lower electronic states with collinear spins, which doesn't try every magnetic order. There is no spin–orbit, zero-point or thermal term, and no vibrations were calculated. The free atom is in each method's lowest state, which needn't be the real atom's.", "search": "The learned potentials PET-MAD-S v1.6.0 and PET-OMat-S v1.0.0 (with D3) and a third one relaxed 406 random, grown and altered starts, some of them as deep as the lone adatom, and any that split or came within 4.3 Å of its periodic image was dropped. r²SCAN+rVV10 at 450 eV on a 2×2 k-mesh shifted off Γ began to relax 15 of their low structures, and went on with 4, of which 2 had the full settings. A potential also chose some of the relaxations' steps, but every structure here ends on DFT's own forces (at most 0.06 eV/Å, or 0.08 in the other relaxed methods).", "definitions": "A cluster is heaped if an atom sits on top of others, or stands over 1.2 Å above one and clearly further from the slab, so an upright one counts. Any other is called flat, and can be tilted, puckered or even three-dimensional. Either may be a saddle. One under which a bond of the slab has parted counts apart, as reacted. Reactions, alloying and defects weren't searched for. But for their difference, the energies are of the lower of flat and heaped, and a positive binding is a gain.", "known_errors": "This method missed our own marks against measurements. In r²SCAN+rVV10, dimers' binding on metals had a median error of 47% (0.09 eV; always guessing the measured median gives 34%), too strong in 6 of 14, with the right sign in 10 of 11 changes over 0.1 eV. Lone atoms' binding, nearly all on metals, had a median error of 26% (0.53 eV; always guessing the measured median gives 15%), too strong in 21 of 26, with the right sign in 48 of 62 changes over 0.1 eV. Whether the flat cluster of six is the lower gave the observed wetting in 50 of 59 pairs, and wrongly said 'wets' in 9 and 'does not wet' in 0, while guessing that metals alone are wetted gets 50. No nitride, silica or passivated face was among these. A search of twice the effort from another seed, on 25 random pairs of this sort, ended over 0.1 eV lower for 8 of 129 structures and as much higher for 1 (by at most 1.2 eV, or 11% of that one's binding against free atoms). It found 6 forms that the first hadn't, and missed 3. With a denser mesh (and a metal one layer thicker) or a wider sheet, the binding per atom of 12 clusters of four against free atoms moved by at most 0.09 eV (2%). Heaped less flat moved by at most 0.11 eV (10% of its mean size), but for one case whose new search missed the lowest heap, by 2.0 eV.", "doubts": ["Bulk Pd is magnetic in r²SCAN+rVV10 and RPBE, which the real metal isn't.", "Some of these results are doubtful; see the notes after them."], "note": "Its flat form's atoms differ in height by 1.0 Å, so that form isn't a level layer.", "energies_eV": {"binding per atom, against lone adatoms": {"r²SCAN+rVV10": 0.27, "RPBE": 0.36, "PBEsol": 0.29}, "binding of the last atom, against a lone adatom": {"r²SCAN+rVV10": 0.53, "RPBE": 0.71, "PBEsol": 0.59}, "energy per atom over the bulk metal": {"r²SCAN+rVV10": 2.67, "RPBE": 2.21, "PBEsol": 2.57}, "binding per atom, against free atoms": {"r²SCAN+rVV10": 1.77, "RPBE": 0.88, "PBEsol": 1.87}}, "agreement_on_the_sign": {"binding per atom, against lone adatoms": "all 3 methods agree"}, "forms_not_found": {"heaped": "Of the heaped structures that r²SCAN+rVV10 followed, 3 became flat."}, "structures_in_r²SCAN+rVV10": {"surface_cell_ang": [[10.35, 0.0], [-5.17, 8.96]], "flat": {"shape": "a line", "raised_atoms": 0, "distances_between_neighbours_ang": [2.57], "each_atom's_nearest_in_the_slab_ang": ["H 1.91, H 2.14", "N 2.11, H 2.11, H 2.28, N 2.38, H 2.42"], "heights_over_the_clean_slab's_highest_atom_but_H_ang": [2.61, 1.63], "largest_move_of_a_slab_atom_but_H_ang": 0.08, "bader_charge_e": -0.11, "atoms'_Hirshfeld_moments_muB": [0.0, 0.0], "moment_of_the_cell_muB": 0.0, "work_function_eV": 3.56, "binding_within_the_cluster_lifted_off_and_frozen_eV": 1.51, "binding_of_that_frozen_cluster_to_the_slab_eV": 2.02, "distance_to_its_periodic_image_ang": 8.1, "atoms_from_its_middle_ang": ["Pd -1.15 0.30 0.49", "Pd 1.15 -0.30 -0.49"], "nearest_slab_atoms_ang": ["H -0.44 0.91 -1.18", "N 0.16 0.66 -2.08", "H -2.14 -0.73 -1.11", "H 3.21 -1.01 -1.13", "N 2.82 -0.89 -2.07", "H 0.09 -2.39 -1.09", "H -2.29 1.93 -1.12", "Ti 1.06 -0.88 -3.11", "N 0.17 -2.42 -2.11", "H 2.72 2.01 -1.12", "N -2.38 -0.89 -2.12", "N 2.79 2.10 -2.13"]}}, "lone_adatom": {"binding_against_the_free_atom_eV": {"r²SCAN+rVV10": 1.5, "RPBE": 0.53, "PBEsol": 1.58}, "in_r²SCAN+rVV10": {"each_atom's_nearest_in_the_slab_ang": ["H 2.18, H 2.21, H 2.24, N 2.34, N 2.41, N 2.49, Ti 2.62"], "heights_over_the_clean_slab's_highest_atom_but_H_ang": [1.66], "largest_move_of_a_slab_atom_but_H_ang": 0.11, "bader_charge_e": 0.07, "atoms'_Hirshfeld_moments_muB": [0.0], "moment_of_the_cell_muB": 0.0, "work_function_eV": 2.77}}, "free_atom's_unpaired_electrons": {"r²SCAN+rVV10": 0.0, "RPBE": 0.0, "PBEsol": 0.0}, "bulk_metal_cohesive_energy_eV": {"r²SCAN+rVV10": 4.44, "RPBE": 3.09, "PBEsol": 4.44}, "clean_slab_in_r²SCAN+rVV10": {"work_function_eV": 2.51}, "notes_on_the_results": {"doubts": ["The lone adatom is only metastable. A separate search found one that stretches or opens a bond of the surface, and is more strongly bound by 0.23 eV in r²SCAN+rVV10 (13% of its binding) and 0.27 eV in RPBE (34% of its binding)."]}, "run_times": ["relaxations with a learned potential, and not DFT, 5 runs (121 to 122 atoms): 1 to 14 s each on one shared H100.", "search for a cluster's structures on the learned potential PET-MAD-S v1.6.0, 2 runs (121 to 122 atoms): 302 to 583 s each on 8 vCPUs (AMD EPYC).", "search for a cluster's structures on the learned potential PET-OMat-S v1.0.0, 2 runs (121 to 122 atoms): 196 to 359 s each on 8 vCPUs (Intel Xeon).", "r²SCAN+rVV10 points of a first look at a cluster, in the DFT code, 4 runs (121 to 122 atoms): 126 to 177 s each on 8 vCPUs (AMD EPYC 9755, Intel Xeon).", "r²SCAN+rVV10 points of a first look at a cluster (first steps chosen on PET-MAD-S v1.6.0, corrected to them), in the DFT code, 6 runs (121 to 122 atoms): 91 to 266 s each on 8 vCPUs (AMD EPYC, AMD EPYC 9755).", "r²SCAN+rVV10 points of a first look at a cluster (first steps chosen on PET-OMat-S v1.0.0, corrected to them), in the DFT code, 13 runs (121 to 122 atoms): 100 to 799 s each on 8 vCPUs (AMD EPYC, AMD EPYC 9755, Intel Xeon).", "r²SCAN+rVV10 points that relax a cluster (first steps chosen on PET-MAD-S v1.6.0, corrected to them), in the DFT code (122 atoms): 219 s on 8 vCPUs (AMD EPYC 9755).", "r²SCAN+rVV10 points that relax a cluster (first steps chosen on PET-OMat-S v1.0.0, corrected to them), in the DFT code, 4 runs (121 to 122 atoms): 91 to 425 s each on 8 vCPUs (AMD EPYC 9755, Intel Xeon).", "r²SCAN+rVV10 points that relax a cluster, with the search for lower states (first steps chosen on PET-MAD-S v1.6.0, corrected to them), in the DFT code (122 atoms): 990 s on 32 vCPUs (AMD EPYC 9755).", "r²SCAN+rVV10 points that relax a cluster, with the search for lower states (first steps chosen on PET-OMat-S v1.0.0, corrected to them), in the DFT code, 3 runs (121 to 122 atoms): 504 to 787 s each on 32 vCPUs (AMD EPYC, Intel Xeon).", "search for a cluster's structures at the lone adatom's depth, on the learned potential PET-MAD-S v1.6.0 (122 atoms): 84 s on 16 vCPUs (Intel Xeon).", "search for a cluster's structures at the lone adatom's depth, on the learned potential PET-OMat-S v1.0.0 (122 atoms): 75 s on 16 vCPUs (Intel Xeon).", "RPBE points that relax a cluster, with the search for lower states (first steps chosen on PET-MAD-S v1.6.0, corrected to them), in the DFT code (122 atoms): 670 s on 32 vCPUs (AMD EPYC 9755).", "PBEsol points that relax a cluster, with the search for lower states (first steps chosen on PET-MAD-S v1.6.0, corrected to them), in the DFT code (122 atoms): 677 s on 32 vCPUs (AMD EPYC 9755).", "r²SCAN+rVV10 single points of a cluster lifted off its slab, with the search for lower states, in the DFT code (2 atoms): 93 s on 8 vCPUs (AMD EPYC 9755).", "r²SCAN+rVV10 relaxation of a clean slab (120 atoms): 692 s on 16 vCPUs (AMD EPYC).", "test of whether clusters break a slab's bonds, on the learned potential PET-MAD-S v1.6.0 (124 atoms): 303 s on 4 vCPUs (AMD EPYC).", "test of whether clusters break a slab's bonds, on the learned potential PET-OMat-S v1.0.0 (124 atoms): 208 s on 4 vCPUs (AMD EPYC).", "drawing of a cluster's random starts, 14 runs (121 to 126 atoms): 2 to 6 s each on 4 vCPUs (AMD EPYC).", "RPBE relaxation of a clean slab, 2 runs (120 atoms): 38 to 334 s each on 16 vCPUs (AMD EPYC).", "RPBE points that relax a cluster, with the search for lower states (first steps chosen on PET-OMat-S v1.0.0, corrected to them), in the DFT code (121 atoms): 370 s on 32 vCPUs (Intel Xeon).", "PBEsol relaxation of a clean slab, 2 runs (120 atoms): 32 to 488 s each on 16 vCPUs (AMD EPYC).", "PBEsol points that relax a cluster, with the search for lower states (first steps chosen on PET-OMat-S v1.0.0, corrected to them), in the DFT code (121 atoms): 485 s on 32 vCPUs (AMD EPYC 9755).", "r²SCAN+rVV10 single point of a clean slab, with the search for lower states, in the DFT code (120 atoms): 628 s on 16 vCPUs (AMD EPYC).", "r²SCAN+rVV10 states of a free atom in the DFT code (1 atoms): 141 s on 8 vCPUs (AMD EPYC).", "r²SCAN+rVV10 relaxation of a bulk metal in the DFT code (1 atoms): 12 s on 8 vCPUs (AMD EPYC).", "RPBE single point of a clean slab, with the search for lower states, in the DFT code (120 atoms): 284 s on 16 vCPUs (AMD EPYC).", "RPBE states of a free atom in the DFT code (1 atoms): 17 s on 8 vCPUs (AMD EPYC).", "RPBE relaxation of a bulk metal in the DFT code (1 atoms): 14 s on 8 vCPUs (AMD EPYC).", "PBEsol single point of a clean slab, with the search for lower states, in the DFT code (120 atoms): 279 s on 16 vCPUs (AMD EPYC).", "PBEsol states of a free atom in the DFT code (1 atoms): 21 s on 8 vCPUs (AMD EPYC).", "PBEsol relaxation of a bulk metal in the DFT code (1 atoms): 9 s on 8 vCPUs (AMD EPYC)."]}